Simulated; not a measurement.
{"material": "P-3m1 Sb₂Te(0001) on Cmcm TlI(001)", "family": "metals on semiconductors and insulators", "design": {"substrate": "TlI", "film": "Sb2Te", "fit": 1}, "method": "One abrupt interface between two stoichiometric slabs in vacuum, at 0 K, with the film strained to the substrate. Indices are on the axes of each space group's standard setting. Each crystal was relaxed beforehand in r²SCAN+rVV10 in VASP. The learned potential PET-MAD ranked its faces and endings, and with D3 chose the arrangement, and but for magnetic metals and some other magnets set the film's thinning and inner displacements and each slab's far face, which DFT holds as they are. r²SCAN+rVV10 in our DFT code (PAW, 480 eV, dipole correction) relaxed up to 6 Å on each side of the interface, and the same atoms of each slab alone, for up to three pairs of endings. The values are those of the pair with the highest work of separation less the cost of its two cuts, which is the potential's less what the bare slabs gain in DFT. Band edges are those of the unstrained bulk crystals in HSE06, plus any spin–orbit shift, lined up by the atoms' potentials in each slab's middle, and followed to the interface along any field there. The spin–orbit shifts of TlI are HSE06's own, on that build. They're how far the whole zone's edges move, against the mean potential, when the coupling is turned on.", "check_against_measurements": {"summary": "The barriers were compared with published measurements on 249 pairs, whatever face was measured and with a pair's two barriers related by its measured gap, and were 0.45 eV off for electrons and 0.53 for holes (root mean square), with the largest misses on wide gaps. Their differences between two substrates under one metal beat predicting none, though for electrons only narrowly without the gaps of over 5 eV, but those between two metals on one substrate didn't: they were 0.44 eV off against 0.38, though 70% of those measured at 0.2 eV or more had the right sign. The works were compared with those of 62 pairs, mostly from liquid drops on ceramics or glass and then raised by 28% (the median by which the solid metals' calculated surface energies exceed their liquids' measured surface tensions), and were 0.76 J/m² too high on average, most of all on nitrides, SiC and diamond, and their differences were worse than predicting none (1.04 against 0.54 J/m²). The dipole is unchecked. Where two metals' barriers were calculated to differ by 0.65 eV or more, the measured difference was typically a third of that, so a ranking of metals is the calculation's, and may not hold in real contacts. The 25 electron barriers that were calculated at 0.6 eV or less, with 1.5 eV or more for holes, were 0.5 eV too low on average. About a fifth of the library was added after this comparison: most of its magnets, ordered alloys and semimetals, every crystal of over 24 atoms, and those with Pr, Nd or a noble gas. Eleven electron barriers with those metals, seven of them Cr's, were then 0.77 eV off, or 0.43 without Cr on BN, which was 2.2 eV too low. Three more were stopped unfinished.", "properties": {"electron barrier": {"bar": "missed, with an error in a change of substrate of 0.63 eV, against a bar of 0.40 and 1.31 for predicting no change", "least_change_taken_as_resolved": "0.65 eV"}, "hole barrier": {"bar": "missed, with an error in a change of substrate of 0.80 eV, against a bar of 0.40 and 1.71 for predicting no change", "least_change_taken_as_resolved": "0.8 eV"}}, "failed": {"a barrier's change between two metals on one substrate": "an error of 0.44 eV, against a bar of 0.40 and 0.38 for predicting no change", "work of separation": "an error in a change of 1.04 J/m², against a bar of 0.45 and 0.54 for predicting no change"}}, "known_limit": "Against measurements of liquid metals on crystals with a gap, this method's works of separation did worse than predicting no change. They are those of ideal, clean faces, and can be many times the measured ones, above all on diamond, SiC and nitrides. Our DFT code often warns that a k-mesh, which is shifted off Γ, lacks the crystal's symmetry. For 107 bulk crystals with that warning, the HSE06 gaps were within 0.1 eV of VASP's. Its effect on the slabs is untested.", "warnings": ["Nothing tests how far the two crystals would react in time, or whether this interface could be grown. Other faces, endings or oxygen contents can give very different values."], "caution": "Some of these results are doubtful; see the notes after them.", "substrate": {"formula": "TlI", "space_group": "Cmcm", "lattice_lengths_A": [4.593, 12.852, 5.215], "face": "(001)", "cells_in_the_ending": 1, "outer_planes_before_relaxing": "TlI, TlI at 2.6 Å", "on_the_relaxed_bare_face": "each element's outermost atom lies at a depth of 0.0 Å for I and 0.1 Å for Tl", "hse06_gap_eV": 2.14, "r2scan_rvv10_gap_without_spin_orbit_coupling_eV": 2.4, "spin_orbit_coupling_included": true, "bare_ionisation_energy_eV": 5.65, "bare_electron_affinity_eV": 3.51}, "film": {"formula": "Sb2Te", "space_group": "P-3m1", "lattice_lengths_A": [4.316, 4.316, 17.768], "face": "(0001)", "cells_in_the_ending": 1, "outer_planes_before_relaxing": "Sb, Sb at 1.5 Å", "on_the_relaxed_bare_face": "each element's outermost atom lies at a depth of 0.0 Å for Sb and 7.9 Å for Te", "note": "The lattice lengths are the unstrained crystal's, and the bare levels the strained film's.", "bare_work_function_eV": 4.45}, "fit": "9 cells of Sb₂Te(0001) on 5 of TlI(001), with [2-1-10] along [010], in 147.6 Å² and 151 atoms; the film is strained by +2.4% and −0.7% in the plane and −1.0% along its normal", "values": {"electron_barrier_eV": 0.88, "hole_barrier_eV": 1.26, "work_of_separation_J_per_m2": 0.28, "shortest_distance_across_A": 3.49, "interface_dipole_eV": 0.05}, "standard_errors": {}, "definitions": {"electron_barrier_eV": "The substrate's conduction edge less the Fermi level.", "hole_barrier_eV": "The Fermi level less the substrate's valence edge.", "work_of_separation_J_per_m2": "The energy to part the interface into two relaxed slabs, with the film still strained.", "shortest_distance_across_A": "The shortest distance between an atom of the substrate and one of the film.", "interface_dipole_eV": "How far joining raises the film's levels against the substrate's, from where a common vacuum level puts them."}, "search": ["the learned potential PET-MAD, with D3's dispersion, relaxed 32 placings of 2 pairs of endings, and has a work of separation of 0.29 J/m² for this one", "TlI ends, before relaxing and in one cell of its face, in TlI, TlI at 2.6 Å", "Sb₂Te ends, before relaxing and in one cell of its face, in Sb, Sb at 1.5 Å"], "other_endings": ["in the same DFT with Sb₂Te ending in Te, Sb at 1.7 Å, which ranks 0.03 J/m² behind: electron barrier 1.12 eV, hole barrier 1.02 eV, dipole −0.09 eV and work of separation 0.25 J/m², with a bare work function of 4.55 eV for Sb₂Te and Te–Tl nearest across (its joined cell's furthest atom, of I, moved 0.37 Å)"], "bonding": "shortest distance across 3.49 Å (Sb–Tl, the film's atom first); contacts within 1.17 times their covalent radii and 0.7 Å of both atoms' shortest: none", "structure": {"cell_A": [[0.0, 12.852, 0.0], [-11.482, 6.426, 0.0], [0.0, 0.0, 48.0]], "symbols": "Tl I Tl I Tl I Tl I Tl I Tl I Tl I Tl I Tl I Tl I Tl I Tl I Tl I Tl I Tl I Tl I Tl I Tl I Tl I Tl I Tl I Tl I Tl I Tl I Tl I Tl I Tl I Tl I Tl I Tl I Tl I Tl I Tl I Tl I Tl I Te Sb Te Sb Te Sb Sb Sb Sb Te Sb Te Sb Te Sb Sb Sb Sb Te Sb Te Sb Te Sb Sb Sb Sb Te Sb Te Sb Te Sb Sb Sb Sb Te Sb Te Sb Te Sb Sb Sb Sb Te Sb Te Sb Te Sb Sb Sb Sb Te Sb Te Sb Te Sb Sb Sb Sb Te Sb Te Sb Te Sb Sb Sb Sb Te Sb Te Sb Te Sb Sb Sb Sb", "substrate_atoms": 70, "positions_from_the_learned_potential_A": [[-6.9, 4.95, 7.1], [-6.89, 14.38, 7.02], [-4.59, 14.16, 9.61], [-4.6, 4.62, 9.64], [-6.89, 5.07, 12.32], [-6.89, 14.6, 12.32], [-4.59, 14.21, 14.92], [-4.59, 4.67, 14.92], [-6.89, 5.07, 17.53], [-6.89, 14.6, 17.53], [-4.6, 14.11, 20.17], [-4.58, 4.57, 20.23], [-6.87, 4.93, 22.88], [-6.8, 14.3, 22.82], [-4.6, 11.38, 7.1], [-4.6, 7.95, 7.02], [-2.3, 7.73, 9.61], [-2.3, 11.04, 9.64], [-4.59, 11.5, 12.32], [-4.59, 8.18, 12.32], [-2.3, 7.78, 14.92], [-2.3, 11.1, 14.92], [-4.59, 11.5, 17.53], [-4.59, 8.18, 17.53], [-2.27, 7.73, 20.18], [-2.3, 11.05, 20.19], [-4.6, 11.3, 22.88], [-4.55, 7.74, 22.74], [-2.3, 4.95, 7.1], [-2.3, 1.53, 7.02], [-0.0, 1.31, 9.61], [-0.0, 4.62, 9.64], [-2.3, 5.07, 12.32], [-2.3, 1.75, 12.32], [-0.0, 1.35, 14.92], [-0.0, 4.67, 14.92], [-2.3, 5.07, 17.53], [-2.3, 1.75, 17.53], [-0.02, 1.38, 20.16], [-0.07, 4.69, 20.16], [-2.27, 4.93, 22.92], [-2.4, 1.46, 22.8], [-0.01, 11.38, 7.1], [-0.0, 7.95, 7.02], [-9.19, 14.16, 9.61], [-9.19, 17.47, 9.64], [-0.0, 11.5, 12.32], [-11.48, 14.6, 12.32], [-9.19, 14.21, 14.92], [-9.19, 17.53, 14.92], [-0.0, 11.5, 17.53], [-11.48, 14.6, 17.53], [-9.17, 14.24, 20.16], [-9.11, 17.54, 20.16], [-11.42, 18.12, 22.64], [-11.39, 14.72, 22.7], [-9.19, 11.38, 7.1], [-9.19, 7.95, 7.02], [-6.89, 7.73, 9.61], [-6.89, 11.04, 9.64], [-9.19, 11.5, 12.32], [-9.19, 8.18, 12.32], [-6.89, 7.78, 14.92], [-6.89, 11.1, 14.92], [-9.19, 11.5, 17.53], [-9.19, 8.18, 17.53], [-6.9, 7.73, 20.18], [-6.88, 11.06, 20.19], [-9.25, 11.67, 22.64], [-9.25, 8.28, 22.68], [-11.14, 11.24, 40.98], [-9.85, 9.1, 39.32], [-0.88, 2.67, 37.37], [-11.04, 11.24, 35.47], [-9.76, 9.1, 33.79], [-0.86, 2.67, 31.28], [-11.05, 11.23, 29.78], [-9.71, 9.09, 27.48], [-0.75, 2.69, 25.97], [-11.14, 15.52, 40.98], [-9.85, 13.38, 39.32], [-0.88, 6.96, 37.37], [-11.04, 15.52, 35.47], [-9.76, 13.38, 33.79], [-0.86, 6.95, 31.28], [-11.04, 15.52, 29.78], [-9.75, 13.39, 27.45], [-0.83, 6.9, 25.98], [-11.14, 6.95, 40.98], [-9.85, 17.67, 39.32], [-0.88, 11.24, 37.37], [-11.04, 6.95, 35.47], [-9.76, 17.66, 33.79], [-0.86, 11.24, 31.28], [-11.04, 6.95, 29.78], [-9.74, 17.66, 27.55], [-0.79, 11.24, 26.04], [-7.32, 9.1, 40.98], [-6.02, 6.96, 39.32], [-8.54, 6.96, 37.37], [-7.22, 9.1, 35.47], [-5.93, 6.95, 33.79], [-8.51, 6.95, 31.28], [-7.22, 9.09, 29.78], [-5.9, 6.94, 27.5], [-8.42, 6.9, 26.0], [-7.32, 13.38, 40.98], [-6.02, 11.24, 39.32], [-8.54, 11.24, 37.37], [-7.22, 13.38, 35.47], [-5.93, 11.24, 33.79], [-8.51, 11.24, 31.28], [-7.22, 13.38, 29.78], [-5.89, 11.28, 27.59], [-8.39, 11.23, 26.03], [-7.32, 4.81, 40.98], [-6.02, 15.52, 39.32], [-8.54, 15.52, 37.37], [-7.22, 4.81, 35.47], [-5.93, 15.52, 33.79], [-8.51, 15.52, 31.28], [-7.22, 4.81, 29.78], [-5.94, 15.53, 27.46], [-8.47, 15.57, 25.96], [-3.49, 6.95, 40.98], [-2.19, 4.81, 39.32], [-4.71, 4.81, 37.37], [-3.39, 6.95, 35.47], [-2.11, 4.81, 33.79], [-4.68, 4.81, 31.28], [-3.39, 6.95, 29.78], [-2.08, 4.78, 27.53], [-4.61, 4.8, 25.99], [-3.49, 11.24, 40.98], [-2.19, 9.1, 39.32], [-4.71, 9.1, 37.37], [-3.39, 11.24, 35.47], [-2.11, 9.1, 33.79], [-4.68, 9.09, 31.28], [-3.39, 11.24, 29.79], [-2.08, 9.08, 27.51], [-4.63, 9.16, 26.05], [-3.49, 2.67, 40.98], [-2.19, 13.38, 39.32], [-4.71, 13.38, 37.37], [-3.39, 2.67, 35.47], [-2.11, 13.38, 33.79], [-4.68, 13.38, 31.28], [-3.39, 2.66, 29.78], [-2.07, 13.4, 27.48], [-4.61, 13.36, 26.0]], "relaxed_positions_A": [[-6.9, 4.95, 7.1], [-6.89, 14.38, 7.02], [-4.59, 14.16, 9.61], [-4.6, 4.62, 9.64], [-6.89, 5.07, 12.32], [-6.89, 14.6, 12.32], [-4.59, 14.21, 14.92], [-4.59, 4.67, 14.92], [-6.89, 5.07, 17.53], [-6.89, 14.6, 17.53], [-4.59, 14.09, 20.16], [-4.59, 4.54, 20.28], [-6.84, 4.9, 22.82], [-6.78, 14.32, 22.78], [-4.6, 11.38, 7.1], [-4.6, 7.95, 7.02], [-2.3, 7.73, 9.61], [-2.3, 11.04, 9.64], [-4.59, 11.5, 12.32], [-4.59, 8.18, 12.32], [-2.3, 7.78, 14.92], [-2.3, 11.1, 14.92], [-4.59, 11.5, 17.53], [-4.59, 8.18, 17.53], [-2.26, 7.73, 20.19], [-2.34, 11.05, 20.22], [-4.59, 11.32, 22.78], [-4.58, 7.77, 22.68], [-2.3, 4.95, 7.1], [-2.3, 1.53, 7.02], [-0.0, 1.31, 9.61], [-0.0, 4.62, 9.64], [-2.3, 5.07, 12.32], [-2.3, 1.75, 12.32], [0.0, 1.35, 14.92], [0.0, 4.67, 14.92], [-2.3, 5.07, 17.53], [-2.3, 1.75, 17.53], [-0.03, 1.38, 20.16], [-0.1, 4.68, 20.18], [-2.32, 4.91, 22.84], [-2.42, 1.49, 22.76], [-0.01, 11.38, 7.1], [-0.0, 7.95, 7.02], [-9.19, 14.16, 9.61], [-9.19, 17.47, 9.64], [0.0, 11.5, 12.32], [-11.48, 14.6, 12.32], [-9.19, 14.21, 14.92], [-9.19, 17.53, 14.92], [0.0, 11.5, 17.53], [-11.48, 14.6, 17.53], [-9.16, 14.24, 20.16], [-9.09, 17.53, 20.18], [-11.43, 18.1, 22.63], [-11.39, 14.74, 22.67], [-9.19, 11.38, 7.1], [-9.19, 7.95, 7.02], [-6.89, 7.73, 9.61], [-6.89, 11.04, 9.64], [-9.19, 11.5, 12.32], [-9.19, 8.18, 12.32], [-6.89, 7.78, 14.92], [-6.89, 11.1, 14.92], [-9.19, 11.5, 17.53], [-9.19, 8.18, 17.53], [-6.91, 7.72, 20.18], [-6.85, 11.04, 20.22], [-9.23, 11.66, 22.63], [-9.25, 8.29, 22.64], [-11.16, 11.24, 41.0], [-9.86, 9.1, 39.34], [-0.9, 2.68, 37.4], [-11.06, 11.24, 35.49], [-9.77, 9.1, 33.82], [-0.87, 2.67, 31.31], [-11.06, 11.24, 29.8], [-9.7, 9.08, 27.46], [-0.75, 2.69, 25.93], [-11.16, 15.53, 41.0], [-9.86, 13.39, 39.34], [-0.9, 6.96, 37.4], [-11.06, 15.53, 35.49], [-9.77, 13.38, 33.82], [-0.87, 6.96, 31.31], [-11.06, 15.53, 29.8], [-9.74, 13.38, 27.42], [-0.83, 6.9, 25.94], [-11.16, 6.96, 41.0], [-9.86, 17.67, 39.34], [-0.9, 11.24, 37.4], [-11.06, 6.96, 35.49], [-9.77, 17.67, 33.82], [-0.87, 11.24, 31.31], [-11.06, 6.96, 29.8], [-9.73, 17.65, 27.51], [-0.79, 11.23, 26.0], [-7.33, 9.1, 41.0], [-6.03, 6.96, 39.34], [-8.55, 6.96, 37.4], [-7.23, 9.1, 35.49], [-5.95, 6.96, 33.82], [-8.53, 6.96, 31.31], [-7.23, 9.1, 29.8], [-5.88, 6.95, 27.45], [-8.42, 6.91, 25.96], [-7.33, 13.38, 41.0], [-6.03, 11.24, 39.34], [-8.55, 11.24, 37.4], [-7.23, 13.39, 35.49], [-5.95, 11.24, 33.82], [-8.53, 11.24, 31.31], [-7.23, 13.39, 29.8], [-5.88, 11.28, 27.56], [-8.38, 11.23, 25.99], [-7.33, 4.82, 41.0], [-6.03, 15.53, 39.34], [-8.55, 15.53, 37.4], [-7.23, 4.82, 35.49], [-5.95, 15.53, 33.82], [-8.53, 15.53, 31.31], [-7.23, 4.81, 29.8], [-5.93, 15.52, 27.41], [-8.48, 15.56, 25.91], [-3.5, 6.96, 41.0], [-2.2, 4.82, 39.34], [-4.73, 4.82, 37.4], [-3.4, 6.96, 35.49], [-2.12, 4.82, 33.82], [-4.7, 4.81, 31.31], [-3.4, 6.95, 29.8], [-2.08, 4.77, 27.5], [-4.59, 4.8, 25.93], [-3.5, 11.24, 41.0], [-2.2, 9.1, 39.34], [-4.73, 9.1, 37.4], [-3.4, 11.24, 35.49], [-2.12, 9.1, 33.82], [-4.7, 9.1, 31.31], [-3.4, 11.24, 29.81], [-2.07, 9.07, 27.48], [-4.62, 9.17, 26.0], [-3.5, 2.67, 41.0], [-2.2, 13.39, 39.34], [-4.73, 13.39, 37.4], [-3.4, 2.68, 35.49], [-2.12, 13.38, 33.82], [-4.7, 13.38, 31.31], [-3.4, 2.67, 29.8], [-2.07, 13.41, 27.45], [-4.61, 13.35, 25.94]], "largest_force_eV_per_A": 0.05}, "notes_on_the_results": {"warnings": ["Sb₂Te has few states at its Fermi level, which its faces, strain or doping can therefore move, and it's calculated without spin–orbit coupling.", "The comparison with measurements had no search of the whole zone, and took every spin–orbit shift from r²SCAN, so it doesn't test how the edges of TlI are found here."]}, "run_times": ["structure search with the learned potential PET-MAD and D3 (151 atoms): 174 s on 16 vCPUs (AMD EPYC).", "r²SCAN+rVV10 potentials and edges of a bulk crystal in our DFT code (4 atoms): 6 s on 16 vCPUs (AMD EPYC).", "HSE06 band edges of a bulk crystal in our DFT code (4 atoms): 13 s on 16 vCPUs (AMD EPYC).", "r²SCAN+rVV10 relaxation of a slab in our DFT code, 5 runs (70 to 151 atoms): 94 to 467 s each on 16 vCPUs (AMD EPYC, Intel Xeon).", "r²SCAN+rVV10 single point of a slab in our DFT code, 2 runs (151 atoms): 585 to 683 s each on 60 vCPUs (AMD EPYC, Intel Xeon).", "r²SCAN+rVV10 single point of a slab in our DFT code, 3 runs (70 to 81 atoms): 245 to 348 s each on 16 vCPUs (Intel Xeon).", "HSE06 band edges of TlI, at listed points and over the zone, in our DFT code (4 atoms): 14 s on 16 vCPUs (Intel Xeon).", "HSE06 band edges of TlI over the zone, without and with spin–orbit coupling, each started from r²SCAN, in our DFT code (4 atoms): 87 s on 16 vCPUs (Intel Xeon)."]}